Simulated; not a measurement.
{"material": "P6₃mc AlN(11-20) on P-3m1 La₂O₃(01-11)", "family": "junctions of semiconductors and insulators", "design": {"substrate": "La2O3", "film": "AlN", "fit": 1}, "method": "One abrupt interface between two stoichiometric slabs in vacuum, at 0 K, with the film strained to the substrate. Indices are on the axes of each space group's standard setting. Each crystal was relaxed beforehand in r²SCAN+rVV10 in VASP. The learned potential PET-MAD ranked its faces and endings, and with D3 chose the arrangement, and but for magnetic metals and some other magnets set the film's thinning and inner displacements and each slab's far face, which DFT holds as they are. r²SCAN+rVV10 in our DFT code (PAW, 480 eV, dipole correction) relaxed up to 6 Å on each side of the interface, and the same atoms of each slab alone, for up to three pairs of endings. The values are those of the pair with the highest work of separation less the cost of its two cuts, which is the potential's less what the bare slabs gain in DFT. Band edges are those of the unstrained bulk crystals in HSE06, plus any spin–orbit shift from r²SCAN in VASP, lined up by the atoms' potentials in each slab's middle, and followed to the interface along any field there.", "check_against_measurements": {"summary": "The valence offsets were compared with published measurements on 103 pairs, whatever face was measured, and the conduction offsets on 40, many of them derived from measured gaps. They were 0.91 and 0.93 eV off (root mean square). Half of the valence offsets were within 0.38 eV, but 19 missed by over 1 eV, and the worst by 3.9 eV. Sorted afterwards, those with a face that is said to be made neutral by a partly filled plane, or with a warning of a field, did no better than predicting no change, and those with a gap of over 6 eV were about 1.2 eV off. The work and the dipole are unchecked. About a fifth of the library was added after this comparison: most of its magnets, ordered alloys and semimetals, every crystal of over 24 atoms, and those with Pr, Nd or a noble gas.", "properties": {"valence offset": {"bar": "missed, with a mean error in a change of 0.92 eV, against a bar of 0.35 and 1.76 for predicting no change", "least_change_taken_as_resolved": "0.95 eV"}, "conduction offset": {"bar": "missed, with a mean error in a change of 0.70 eV, against a bar of 0.35 and 1.42 for predicting no change", "least_change_taken_as_resolved": "0.95 eV"}}}, "warnings": ["Nothing tests how far the two crystals would react in time, or whether this interface could be grown. Other faces, endings or oxygen contents can give very different values."], "caution": "Some of these results are doubtful; see the notes after them.", "substrate": {"formula": "La2O3", "space_group": "P-3m1", "lattice_lengths_A": [3.924, 3.924, 6.077], "face": "(01-11)", "cells_in_the_ending": 1, "outer_planes_before_relaxing": "O, LaO at 0.8 Å, La at 1.2 Å, O at 1.9 Å", "on_the_relaxed_bare_face": "each element's outermost atom lies at a depth of 0.0 Å for O and 0.6 Å for La", "hse06_gap_eV": 5.27, "r2scan_rvv10_gap_without_spin_orbit_coupling_eV": 4.18, "spin_orbit_coupling_included": true, "bare_ionisation_energy_eV": 5.92, "bare_electron_affinity_eV": 0.65}, "film": {"formula": "AlN", "space_group": "P6_3mc", "lattice_lengths_A": [3.102, 3.102, 4.972], "face": "(11-20)", "cells_in_the_ending": 1, "outer_planes_before_relaxing": "Al₂N₂, Al₂N₂ at 1.6 Å", "on_the_relaxed_bare_face": "each element's outermost atom lies at a depth of 0.0 Å for N and 0.2 Å for Al", "note": "The lattice lengths are the unstrained crystal's, and the bare levels the strained film's.", "hse06_gap_eV": 5.64, "r2scan_rvv10_gap_without_spin_orbit_coupling_eV": 4.88, "spin_orbit_coupling_included": false, "bare_ionisation_energy_eV": 6.92, "bare_electron_affinity_eV": 1.27}, "fit": "3 cells of AlN(11-20) on 3 of La₂O₃(01-11), with [1-101] along [1-213], in 82.0 Å² and 249 atoms; the film is strained by +4.2% and −1.8% in the plane and −0.3% along its normal", "values": {"valence_offset_eV": 1.06, "conduction_offset_eV": 1.43, "work_of_separation_J_per_m2": 2.28, "shortest_distance_across_A": 1.83, "interface_dipole_eV": 2.06, "alignment": "staggered (type II), with the lower conduction edge in La₂O₃ and the higher valence edge in AlN"}, "standard_errors": {}, "definitions": {"valence_offset_eV": "The film's valence edge less the substrate's.", "conduction_offset_eV": "The film's conduction edge less the substrate's.", "work_of_separation_J_per_m2": "The energy to part the interface into two relaxed slabs, with the film still strained.", "shortest_distance_across_A": "The shortest distance between an atom of the substrate and one of the film.", "interface_dipole_eV": "How far joining raises the film's levels against the substrate's, from where a common vacuum level puts them."}, "search": ["the learned potential PET-MAD, with D3's dispersion, relaxed 32 placings, and has a work of separation of 2.23 J/m² for this one", "La₂O₃ ends, before relaxing and in one cell of its face, in O, LaO at 0.8 Å, La at 1.2 Å, O at 1.9 Å", "AlN ends, before relaxing and in one cell of its face, in Al₂N₂, Al₂N₂ at 1.6 Å"], "other_endings": [], "bonding": "shortest distance across 1.83 Å (Al–O, the film's atom first); contacts within 1.17 times their covalent radii and 0.7 Å of both atoms' shortest: Al–O 7.3 per nm² at 1.83–1.85 Å, N–La 7.3 per nm² at 2.33–2.69 Å", "structure": {"cell_A": [[-1.962, 6.963, 0.0], [-11.772, 0.0, 0.0], [0.0, 0.0, 51.2]], "symbols": "O La O La O O La O La O O La O La O O La O La O O La O La O O La O La O O La O La O O La O La O O La O La O O La O La O O La O La O O La O La O O La O La O O La O La O O La O La O O La O La O O La O La O O La O La O O La O La O O La O La O O La O La O Al Al N N Al Al N N Al Al N N Al Al N N Al Al N N Al Al N N Al Al N N Al Al N N Al Al N N Al Al N N Al Al N N Al Al N N Al Al N N Al Al N N Al Al N N Al Al N N Al Al N N Al Al N N Al Al N N Al Al N N Al Al N N Al Al N N Al Al N N Al Al N N Al Al N N Al Al N N Al Al N N Al Al N N Al Al N N Al Al N N Al Al N N Al Al N N Al Al N N Al Al N N Al Al N N Al Al N N", "substrate_atoms": 105, "positions_from_the_learned_potential_A": [[-5.89, 5.97, 6.58], [-3.93, 4.84, 7.16], [-5.88, 2.83, 7.59], [-3.93, 1.05, 7.72], [-7.85, 6.9, 8.37], [-3.92, 4.35, 9.44], [-5.89, 3.18, 10.06], [-3.93, 1.31, 10.27], [-3.92, 6.43, 10.65], [-5.88, 5.31, 11.29], [-5.89, 2.65, 12.38], [-3.92, 1.53, 13.05], [-3.92, 6.63, 13.31], [-5.89, 4.78, 13.57], [-3.92, 3.65, 14.24], [-3.92, 0.99, 15.35], [-3.92, 6.83, 16.02], [-5.89, 4.98, 16.28], [-3.92, 3.12, 16.54], [-5.89, 1.99, 17.21], [-3.92, 6.3, 18.32], [-5.89, 5.17, 18.98], [-3.92, 3.32, 19.25], [-5.89, 1.46, 19.51], [-3.92, 0.34, 20.17], [-5.96, 4.7, 21.3], [-3.93, 3.58, 21.97], [-5.78, 1.63, 21.95], [-5.93, 6.89, 22.38], [-4.02, 5.74, 23.06], [-3.85, 2.97, 24.23], [-5.86, 1.75, 25.41], [-9.35, 6.45, 25.9], [-3.74, 5.57, 25.39], [-5.52, 3.9, 26.25], [-1.96, 5.97, 6.58], [-11.78, 4.84, 7.16], [-1.96, 2.83, 7.59], [-11.77, 1.05, 7.72], [-3.92, 6.9, 8.37], [-11.77, 4.35, 9.44], [-1.96, 3.18, 10.06], [-11.77, 1.31, 10.27], [-11.77, 6.43, 10.65], [-1.96, 5.31, 11.29], [-1.96, 2.65, 12.38], [-11.77, 1.53, 13.05], [-11.77, 6.63, 13.31], [-1.96, 4.78, 13.57], [-11.77, 3.65, 14.24], [-11.77, 0.99, 15.35], [-11.77, 6.83, 16.02], [-1.96, 4.98, 16.28], [-11.77, 3.12, 16.54], [-1.96, 1.99, 17.21], [-11.77, 6.3, 18.32], [-1.96, 5.17, 18.98], [-11.77, 3.32, 19.25], [-1.96, 1.46, 19.51], [-11.77, 0.34, 20.17], [-1.91, 4.77, 21.39], [-11.77, 3.52, 21.95], [-1.89, 1.77, 21.97], [-2.03, 6.92, 22.45], [-11.65, 6.34, 23.66], [-11.57, 3.19, 24.29], [-2.08, 2.3, 25.39], [-3.92, 0.36, 25.91], [-11.16, 4.97, 25.65], [-1.66, 4.85, 26.03], [-9.81, 5.97, 6.58], [-7.85, 4.84, 7.16], [-9.81, 2.83, 7.59], [-7.85, 1.05, 7.72], [-11.77, 6.9, 8.37], [-7.85, 4.35, 9.44], [-9.81, 3.18, 10.06], [-7.85, 1.31, 10.27], [-7.85, 6.43, 10.65], [-9.81, 5.31, 11.29], [-9.81, 2.65, 12.38], [-7.85, 1.53, 13.05], [-7.85, 6.63, 13.31], [-9.81, 4.78, 13.57], [-7.85, 3.65, 14.24], [-7.85, 0.99, 15.35], [-7.85, 6.83, 16.02], [-9.81, 4.98, 16.28], [-7.85, 3.12, 16.54], [-9.81, 1.99, 17.21], [-7.85, 6.3, 18.32], [-9.81, 5.17, 18.98], [-7.85, 3.32, 19.25], [-9.81, 1.46, 19.51], [-7.85, 0.34, 20.17], [-9.84, 4.78, 21.39], [-7.89, 3.54, 21.98], [-9.94, 1.84, 22.04], [-9.68, 6.95, 22.46], [-7.81, 5.67, 23.29], [-7.74, 2.28, 24.03], [-10.0, 1.55, 24.85], [-0.58, 0.6, 24.91], [-7.55, 4.84, 25.53], [-9.11, 3.3, 26.26], [-2.79, 2.03, 44.46], [-10.35, 4.25, 44.46], [-1.13, 1.38, 44.62], [-8.83, 3.32, 44.62], [-1.49, 4.53, 43.16], [-11.85, 1.85, 43.17], [-11.53, 3.68, 43.13], [-10.13, 0.98, 43.13], [-2.79, 2.21, 41.56], [-10.52, 4.15, 41.56], [-1.05, 1.37, 41.58], [-8.8, 3.28, 41.57], [-1.48, 4.53, 40.03], [-11.83, 1.83, 40.03], [-11.52, 3.68, 40.03], [-10.11, 0.97, 40.03], [-2.78, 2.21, 38.49], [-10.53, 4.15, 38.49], [-1.06, 1.36, 38.49], [-8.8, 3.29, 38.49], [-1.48, 4.54, 36.94], [-11.83, 1.83, 36.94], [-11.52, 3.68, 36.94], [-10.11, 0.97, 36.94], [-2.78, 2.21, 35.4], [-10.53, 4.15, 35.4], [-1.06, 1.36, 35.4], [-8.8, 3.29, 35.4], [-1.48, 4.54, 33.85], [-11.83, 1.83, 33.85], [-11.52, 3.68, 33.85], [-10.11, 0.97, 33.85], [-2.79, 2.21, 32.31], [-10.52, 4.15, 32.31], [-1.06, 1.36, 32.32], [-8.8, 3.28, 32.31], [-1.47, 4.54, 30.77], [-11.83, 1.83, 30.81], [-11.52, 3.69, 30.77], [-10.11, 0.96, 30.72], [-2.81, 2.18, 29.22], [-10.53, 4.19, 29.2], [-1.06, 1.33, 29.25], [-8.83, 3.33, 29.24], [-1.62, 4.4, 27.79], [-11.59, 1.88, 28.02], [-11.66, 3.65, 27.76], [-10.07, 0.98, 27.6], [-7.37, 4.35, 44.46], [-3.15, 6.57, 44.46], [-5.71, 3.7, 44.62], [-1.64, 5.64, 44.62], [-6.07, 6.85, 43.16], [-4.65, 4.17, 43.17], [-4.33, 6.01, 43.13], [-2.93, 3.3, 43.13], [-7.37, 4.53, 41.56], [-3.33, 6.47, 41.56], [-5.63, 3.69, 41.58], [-1.61, 5.6, 41.57], [-6.06, 6.85, 40.03], [-4.64, 4.15, 40.03], [-4.33, 6.0, 40.03], [-2.92, 3.29, 40.03], [-7.36, 4.54, 38.49], [-3.33, 6.47, 38.49], [-5.63, 3.68, 38.49], [-1.61, 5.61, 38.49], [-6.05, 6.86, 36.94], [-4.64, 4.15, 36.94], [-4.33, 6.0, 36.94], [-2.91, 3.29, 36.94], [-7.36, 4.54, 35.4], [-3.33, 6.47, 35.4], [-5.63, 3.68, 35.4], [-1.61, 5.61, 35.4], [-6.05, 6.86, 33.85], [-4.64, 4.15, 33.85], [-4.33, 6.0, 33.85], [-2.91, 3.29, 33.85], [-7.36, 4.53, 32.32], [-3.33, 6.47, 32.32], [-5.64, 3.67, 32.33], [-1.6, 5.61, 32.31], [-6.06, 6.85, 30.76], [-4.64, 4.15, 30.81], [-4.33, 6.0, 30.8], [-2.9, 3.28, 30.77], [-7.37, 4.57, 29.24], [-3.32, 6.44, 29.24], [-5.67, 3.68, 29.3], [-1.6, 5.61, 29.21], [-5.94, 6.79, 27.69], [-4.65, 4.1, 27.83], [-4.29, 5.93, 27.78], [-3.0, 3.19, 27.7], [-11.94, 6.67, 44.46], [-5.77, 1.93, 44.46], [-10.29, 6.03, 44.62], [-4.25, 1.0, 44.62], [-8.68, 2.21, 43.16], [-9.23, 6.49, 43.17], [-6.95, 1.36, 43.13], [-7.51, 5.62, 43.13], [-11.95, 6.86, 41.56], [-5.94, 1.83, 41.56], [-10.21, 6.01, 41.58], [-4.22, 0.96, 41.57], [-8.67, 2.21, 40.03], [-9.22, 6.47, 40.03], [-6.95, 1.36, 40.03], [-7.49, 5.61, 40.03], [-11.94, 6.86, 38.49], [-5.95, 1.83, 38.49], [-10.21, 6.0, 38.49], [-4.22, 0.97, 38.49], [-8.67, 2.21, 36.94], [-9.22, 6.47, 36.94], [-6.94, 1.36, 36.94], [-7.49, 5.61, 36.94], [-11.94, 6.86, 35.4], [-5.95, 1.83, 35.4], [-10.21, 6.0, 35.4], [-4.22, 0.97, 35.4], [-8.67, 2.21, 33.85], [-9.22, 6.47, 33.85], [-6.94, 1.36, 33.85], [-7.49, 5.61, 33.85], [-11.94, 6.86, 32.3], [-5.95, 1.82, 32.31], [-10.22, 6.0, 32.29], [-4.22, 0.97, 32.3], [-8.67, 2.22, 30.76], [-9.22, 6.47, 30.74], [-6.95, 1.36, 30.76], [-7.5, 5.62, 30.79], [-11.92, 6.85, 29.14], [-5.95, 1.85, 29.22], [-10.2, 6.03, 29.11], [-4.22, 0.96, 29.2], [-8.68, 2.28, 27.71], [-9.06, 6.65, 27.69], [-6.95, 1.52, 27.68], [-7.46, 5.7, 27.78]], "relaxed_positions_A": [[-5.89, 5.97, 6.58], [-3.93, 4.84, 7.16], [-5.88, 2.83, 7.59], [-3.93, 1.05, 7.72], [-7.85, 6.9, 8.37], [-3.92, 4.35, 9.44], [-5.89, 3.18, 10.06], [-3.93, 1.31, 10.27], [-3.92, 6.43, 10.65], [-5.88, 5.31, 11.29], [-5.89, 2.65, 12.38], [-3.92, 1.53, 13.05], [-3.92, 6.63, 13.31], [-5.89, 4.78, 13.57], [-3.92, 3.65, 14.24], [-3.92, 0.99, 15.35], [-3.92, 6.83, 16.02], [-5.89, 4.98, 16.28], [-3.92, 3.12, 16.54], [-5.89, 1.99, 17.21], [-3.92, 6.3, 18.32], [-5.89, 5.17, 18.98], [-3.92, 3.32, 19.25], [-5.89, 1.46, 19.51], [-3.92, 0.34, 20.17], [-5.93, 4.69, 21.34], [-3.99, 3.6, 22.01], [-5.93, 1.64, 21.91], [-5.89, 7.0, 22.46], [-3.96, 5.72, 23.28], [-3.96, 2.22, 23.92], [-5.91, 1.62, 25.4], [-9.35, 6.42, 25.93], [-3.74, 6.09, 25.67], [-5.27, 3.86, 26.12], [-1.96, 5.97, 6.58], [-11.78, 4.84, 7.16], [-1.96, 2.83, 7.59], [-11.77, 1.05, 7.72], [-3.92, 6.9, 8.37], [-11.77, 4.35, 9.44], [-1.96, 3.18, 10.06], [-11.77, 1.31, 10.27], [-11.77, 6.43, 10.65], [-1.96, 5.31, 11.29], [-1.96, 2.65, 12.38], [-11.77, 1.53, 13.05], [-11.77, 6.63, 13.31], [-1.96, 4.78, 13.57], [-11.77, 3.65, 14.24], [-11.77, 0.99, 15.35], [-11.77, 6.83, 16.02], [-1.96, 4.98, 16.28], [-11.77, 3.12, 16.54], [-1.96, 1.99, 17.21], [-11.77, 6.3, 18.32], [-1.96, 5.17, 18.98], [-11.77, 3.32, 19.25], [-1.96, 1.46, 19.51], [-11.77, 0.34, 20.17], [-1.93, 4.73, 21.39], [-11.75, 3.47, 21.97], [-1.77, 1.66, 21.98], [-1.99, 6.87, 22.39], [-11.77, 6.41, 23.78], [-11.61, 3.13, 24.3], [-2.32, 2.65, 25.45], [-3.97, 0.31, 26.06], [-11.16, 4.94, 25.73], [-1.74, 4.97, 26.12], [-9.81, 5.97, 6.58], [-7.85, 4.84, 7.16], [-9.81, 2.83, 7.59], [-7.85, 1.05, 7.72], [-11.77, 6.9, 8.37], [-7.85, 4.35, 9.44], [-9.81, 3.18, 10.06], [-7.85, 1.31, 10.27], [-7.85, 6.43, 10.65], [-9.81, 5.31, 11.29], [-9.81, 2.65, 12.38], [-7.85, 1.53, 13.05], [-7.85, 6.63, 13.31], [-9.81, 4.78, 13.57], [-7.85, 3.65, 14.24], [-7.85, 0.99, 15.35], [-7.85, 6.83, 16.02], [-9.81, 4.98, 16.28], [-7.85, 3.12, 16.54], [-9.81, 1.99, 17.21], [-7.85, 6.3, 18.32], [-9.81, 5.17, 18.98], [-7.85, 3.32, 19.25], [-9.81, 1.46, 19.51], [-7.85, 0.34, 20.17], [-9.84, 4.77, 21.43], [-7.87, 3.56, 22.01], [-9.94, 1.79, 21.98], [-9.71, 6.97, 22.48], [-7.77, 5.77, 23.38], [-7.79, 2.28, 24.07], [-9.97, 1.58, 25.02], [-0.7, 1.15, 26.16], [-7.46, 4.82, 25.6], [-9.06, 3.32, 26.33], [-2.79, 2.0, 44.52], [-10.35, 4.22, 44.53], [-1.13, 1.36, 44.69], [-8.83, 3.3, 44.69], [-1.49, 4.5, 43.23], [-11.85, 1.82, 43.23], [-11.53, 3.66, 43.2], [-10.13, 0.96, 43.19], [-2.79, 2.19, 41.62], [-10.52, 4.13, 41.62], [-1.06, 1.34, 41.64], [-8.8, 3.25, 41.64], [-1.48, 4.51, 40.09], [-11.83, 1.8, 40.09], [-11.53, 3.65, 40.1], [-10.11, 0.94, 40.09], [-2.79, 2.19, 38.55], [-10.53, 4.12, 38.55], [-1.06, 1.33, 38.55], [-8.8, 3.26, 38.55], [-1.48, 4.51, 37.01], [-11.84, 1.8, 37.01], [-11.52, 3.65, 37.01], [-10.11, 0.94, 37.01], [-2.79, 2.19, 35.46], [-10.53, 4.12, 35.46], [-1.06, 1.33, 35.46], [-8.8, 3.26, 35.46], [-1.48, 4.51, 33.92], [-11.84, 1.8, 33.92], [-11.52, 3.65, 33.92], [-10.11, 0.94, 33.92], [-2.78, 2.19, 32.37], [-10.53, 4.12, 32.36], [-1.05, 1.34, 32.36], [-8.81, 3.26, 32.37], [-1.47, 4.52, 30.83], [-11.82, 1.8, 30.81], [-11.52, 3.67, 30.81], [-10.1, 0.93, 30.79], [-2.78, 2.15, 29.29], [-10.56, 4.13, 29.22], [-1.05, 1.3, 29.27], [-8.83, 3.3, 29.31], [-1.59, 4.4, 27.87], [-11.77, 1.75, 27.75], [-11.67, 3.62, 27.77], [-10.04, 0.98, 27.63], [-7.37, 4.32, 44.52], [-3.15, 6.54, 44.53], [-5.71, 3.68, 44.69], [-1.64, 5.62, 44.69], [-6.07, 6.82, 43.23], [-4.65, 4.14, 43.23], [-4.33, 5.98, 43.2], [-2.93, 3.28, 43.19], [-7.37, 4.51, 41.62], [-3.33, 6.45, 41.62], [-5.63, 3.66, 41.64], [-1.61, 5.57, 41.64], [-6.06, 6.83, 40.09], [-4.64, 4.12, 40.09], [-4.33, 5.98, 40.1], [-2.92, 3.26, 40.09], [-7.36, 4.51, 38.55], [-3.33, 6.44, 38.55], [-5.64, 3.65, 38.55], [-1.61, 5.58, 38.55], [-6.06, 6.83, 37.01], [-4.64, 4.12, 37.01], [-4.33, 5.97, 37.01], [-2.92, 3.26, 37.01], [-7.36, 4.51, 35.46], [-3.33, 6.44, 35.46], [-5.64, 3.65, 35.46], [-1.61, 5.58, 35.46], [-6.06, 6.83, 33.92], [-4.64, 4.12, 33.92], [-4.33, 5.97, 33.92], [-2.92, 3.26, 33.92], [-7.37, 4.51, 32.38], [-3.33, 6.45, 32.39], [-5.64, 3.65, 32.38], [-1.6, 5.59, 32.37], [-6.06, 6.82, 30.84], [-4.64, 4.12, 30.85], [-4.33, 5.98, 30.87], [-2.9, 3.26, 30.82], [-7.38, 4.53, 29.3], [-3.33, 6.43, 29.33], [-5.66, 3.65, 29.33], [-1.6, 5.61, 29.28], [-6.0, 6.76, 27.82], [-4.64, 4.05, 27.83], [-4.36, 5.88, 27.91], [-2.97, 3.17, 27.76], [-11.95, 6.65, 44.52], [-5.77, 1.9, 44.53], [-10.29, 6.0, 44.69], [-4.25, 0.98, 44.69], [-8.69, 2.18, 43.23], [-9.23, 6.46, 43.23], [-6.95, 1.34, 43.2], [-7.51, 5.6, 43.19], [-11.95, 6.83, 41.62], [-5.95, 1.81, 41.62], [-10.21, 5.98, 41.64], [-4.23, 0.93, 41.64], [-8.67, 2.19, 40.09], [-9.22, 6.44, 40.09], [-6.95, 1.33, 40.1], [-7.5, 5.58, 40.09], [-11.94, 6.83, 38.55], [-5.95, 1.8, 38.55], [-10.21, 5.97, 38.55], [-4.22, 0.94, 38.55], [-8.67, 2.19, 37.01], [-9.22, 6.44, 37.01], [-6.94, 1.33, 37.01], [-7.49, 5.58, 37.01], [-11.94, 6.83, 35.46], [-5.95, 1.8, 35.46], [-10.21, 5.97, 35.46], [-4.22, 0.94, 35.46], [-8.67, 2.19, 33.92], [-9.22, 6.44, 33.92], [-6.94, 1.33, 33.92], [-7.49, 5.58, 33.92], [-11.94, 6.84, 32.35], [-5.96, 1.8, 32.37], [-10.22, 5.98, 32.35], [-4.22, 0.95, 32.37], [-8.68, 2.19, 30.82], [-9.23, 6.44, 30.79], [-6.96, 1.33, 30.82], [-7.51, 5.59, 30.85], [-11.93, 6.86, 29.18], [-5.95, 1.82, 29.28], [-10.21, 5.99, 29.16], [-4.23, 0.94, 29.29], [-8.68, 2.26, 27.79], [-9.08, 6.62, 27.74], [-6.94, 1.5, 27.72], [-7.48, 5.65, 27.84]], "largest_force_eV_per_A": 0.064}, "notes_on_the_results": {"warnings": ["The joined cell has rearranged, moving an atom of O in La₂O₃ by 1.7 Å, and another search could end elsewhere."]}, "run_times": ["structure search with the learned potential PET-MAD and D3 (249 atoms): 730 s on 16 vCPUs (AMD EPYC).", "r²SCAN+rVV10 potentials and edges of a bulk crystal in our DFT code, 2 runs (4 to 5 atoms): 4 to 6 s each on 16 vCPUs (AMD EPYC).", "HSE06 band edges of a bulk crystal in our DFT code, 2 runs (4 to 5 atoms): 7 to 8 s each on 16 vCPUs (AMD EPYC, Intel Xeon).", "r²SCAN+rVV10 relaxation of a slab in our DFT code, 3 runs (105 to 249 atoms): 47 to 1,287 s each on 16 vCPUs (AMD EPYC, Intel Xeon).", "r²SCAN+rVV10 single point of a slab in our DFT code, 3 runs (105 to 249 atoms): 37 to 239 s each on 16 vCPUs (AMD EPYC)."]}